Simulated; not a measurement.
{"formula": "AgCd2GaTe4", "space_group": "I-42m", "property": "Seebeck coefficient against doping and temperature", "of": {"carriers": "holes"}, "method": {"name": "Boltzmann equation at a constant relaxation time, on r²SCAN's bands with spin–orbit coupling and without rVV10", "program": "The DFT code and BoltzTraP2 26.3.1", "known_error": "In our tests on 18 doped crystals with gaps under 1 eV in r²SCAN, it missed 76 measured coefficients by 24 μV/K in the median, and nine in ten by under 100."}, "notes": ["BoltzTraP2 interpolated the bands from 129 k-points that symmetry leaves distinct, and misses further points near the edges by about 1 meV.", "Each mass is that of one parabolic band with as many holes and the same conductivity or Seebeck coefficient. Those are of the holes alone, and count the undoped crystal's own among them.", "The values without an axis are for grains of all orientations side by side.", "While one sign of carrier conducts, the coefficient depends on how the relaxation time changes with energy, and not on its length. The second set of values has scattering in proportion to the density of states, which in doped crystals missed measurements by more, nearly always falling short, and sometimes had the wrong sign.", "The highest power factor is sought among the dopings of 10¹⁷ to 10²¹ per cm³ that give the coefficient the carriers' own sign, and leave the Fermi level within 0.5 eV of the gap.", "Doping only moves the Fermi level in the static crystal's bands, which is crude at 10²¹ per cm³. Phonon drag and polarons are left out, and whether the crystal can be so doped or so heated isn't calculated.", "The remaining notes are on the crystal's structure and ground state.", "r²SCAN+rVV10 puts Cu's and Ag's filled d levels too high, so such a compound's gap is typically 0.6 to 1.1 eV too narrow, and can close.", "With spin–orbit coupling a gap in r²SCAN+rVV10 is usually too narrow, so it needn't be nearer the real one than the gap without."], "caution": "Some of these results are doubtful; see the notes after them.", "structure": {"cell": {"a": 6.424, "c": 12.54}, "sites": [["Ag", "2a", 0, 0, 0], ["Cd", "4d", 0, 0.5, 0.25], ["Ga", "2b", 0, 0, 0.5], ["Te", "8i", 0.2396, 0.2396, 0.3823]], "relaxed_in": "r²SCAN+rVV10", "starting_structure": "a guess, made by putting other elements into another crystal's structure, and relaxing or resizing it with learned potentials"}, "values": {"net_doping_per_cm3": [1e+18, 1e+19, 1e+20, 1e+21], "seebeck_coefficient_microvolt_per_K": {"300 K": [433, 250, 108, 33], "600 K": [556, 361, 184, 65], "900 K": [529, 425, 238, 91]}, "seebeck_coefficient_with_scattering_by_density_of_states_microvolt_per_K": {"300 K": [328, 154, 59, 5], "600 K": [457, 269, 113, 14], "900 K": [-206, 316, 158, 27]}, "seebeck_coefficient_by_axis_microvolt_per_K": {"a": {"300 K": [452, 264, 109, 33], "600 K": [562, 366, 184, 62], "900 K": [528, 425, 236, 87]}, "c": {"300 K": [406, 228, 107, 35], "600 K": [547, 353, 183, 70], "900 K": [532, 425, 240, 100]}}, "conductivity_over_relaxation_time_1e18_per_ohm_m_s": {"300 K": [0.055, 0.53, 4.8, 36], "600 K": [0.048, 0.47, 4.5, 34], "900 K": [0.047, 0.43, 4.1, 32]}, "conductivity_over_relaxation_time_by_axis_1e18_per_ohm_m_s": {"a": {"300 K": [0.049, 0.49, 4.8, 35], "600 K": [0.046, 0.46, 4.4, 33], "900 K": [0.046, 0.42, 4.0, 31]}, "c": {"300 K": [0.069, 0.61, 4.8, 37], "600 K": [0.051, 0.5, 4.6, 36], "900 K": [0.049, 0.45, 4.2, 34]}}, "undoped_seebeck_coefficient_microvolt_per_K": {"600 K": -467, "900 K": -305}, "undoped_seebeck_coefficient_with_scattering_by_density_of_states_microvolt_per_K": {"600 K": -663, "900 K": -438}, "undoped_seebeck_coefficient_by_axis_microvolt_per_K": {"a": {"600 K": -473, "900 K": -309}, "c": {"600 K": -456, "900 K": -297}}, "undoped_conductivity_over_relaxation_time_1e18_per_ohm_m_s": {"600 K": 0.0013, "900 K": 0.032}, "undoped_conductivity_over_relaxation_time_by_axis_1e18_per_ohm_m_s": {"a": {"600 K": 0.0013, "900 K": 0.032}, "c": {"600 K": 0.0014, "900 K": 0.032}}, "undoped_carriers_of_each_sign_per_cm3": {"600 K": 4400000000000000.0, "900 K": 1.2e+17}, "fermi_level_below_the_valence_band_top_eV": {"300 K": [-0.06, 0.01, 0.11, 0.36], "600 K": [-0.19, -0.07, 0.08, 0.35], "900 K": [-0.35, -0.17, 0.03, 0.33]}, "conductivity_mass_in_electron_masses": {"300 K": [0.51, 0.53, 0.59, 0.79], "600 K": [0.59, 0.59, 0.63, 0.82], "900 K": [0.66, 0.66, 0.69, 0.88]}, "seebeck_mass_in_electron_masses": {"300 K": [0.63, 0.68, 0.85, 1.1], "600 K": [0.82, 0.83, 0.9, 1.1], "900 K": [0.91, 0.92, 0.95, 1.1]}, "highest_power_factor_over_relaxation_time_1e10_W_per_m_K2_s": {"300 K": 5.6, "600 K": 17, "900 K": 30}, "doping_at_that_power_factor_per_cm3": {"300 K": 1e+20, "600 K": 3e+20, "900 K": 4e+20}, "seebeck_coefficient_at_that_power_factor_microvolt_per_K": {"300 K": 108, "600 K": 119, "900 K": 137}, "gap_of_these_bands_eV": 0.79}, "ground_state": {"method": "r²SCAN+rVV10", "program": "dft", "energy_above_hull_meV_per_atom": 6, "magnetic_order": "none"}, "notes_on_the_results": {"notes": ["The undoped crystal's own electrons and holes change the coefficient by 10 μV/K or more up to 10¹⁸ per cm³ at 900 K, and the second set's often at heavier doping and lower temperature too. Those values hang on the gap, and on giving electrons and holes the same relaxation time. r²SCAN usually makes a gap too narrow. HSE06 gives these bands a gap of 1.18 eV.", "The bands have a gap of 0.79 eV, against a gap of 0.99 eV without spin–orbit coupling.", "Within 0.3 eV of their top, the valence bands have maxima at Γ (one valley) and at Γ (one valley, 0.06 eV lower).", "The undoped values hang on the gap, and the coefficient above all on the assumption that electrons and holes have the same relaxation time. At 600 K they hold only for a perfect crystal, since a real one's defects can outnumber so few carriers. At 300 K the gap is too wide for the sums to give them."]}, "run_times": {"this_property": ["r²SCAN single point, 2 runs (8 atoms): 10 s (32 k-points) and 17 s (147 k-points) on 4 vCPUs (AMD EPYC).", "r²SCAN single point with band energies, 2 runs (8 atoms, 5×5×5 k-mesh): 14 s (bands at 3 k-points) and 32 s (bands at 61 k-points) on 4 vCPUs (AMD EPYC).", "r²SCAN+SOC single point with band energies, 4 runs (8 atoms, 75 k-points): from 16 s (bands at 17 k-points) to 39 s (bands at 66 k-points) on 16 vCPUs (AMD EPYC), summing to 1.7 min.", "BoltzTraP2, band interpolation and Boltzmann transport (8 atoms, 10 bands, 129 irreducible k-points): 7 s on 4 vCPUs (AMD EPYC).", "BoltzTraP2, band interpolation and search for valleys (8 atoms, 10 bands, 129 irreducible k-points): 6 s on 4 vCPUs (AMD EPYC).", "Together these used 33 vCPU-minutes."]}}